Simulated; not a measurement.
{"formula": "RaFe2S4", "space_group": "I4/m", "property": "orbital make-up of the electronic states", "method": {"name": "r²SCAN, with Löwdin's projections of the states", "program": "our DFT code", "known_error": "In our tests on 61 crystals, our DFT code and VASP agreed within 0.05 eV on a centre and 1 point on a share nine times in ten, but another choice of orbitals often changes a share by 10 to 60% of itself, and typically moves a centre by 0.1 eV, or by 0.3 for an early metal's d and 0.7 for a metal's p."}, "notes": ["Our DFT code projects the states on free atoms' orbitals, made orthogonal by Löwdin's method, and our own script averages over energy, so counts and shares are approximate.", "A shell's centre is the mean energy of the middle 80% of its filled states, over all its element's atoms, and its marks are the means around their 10% and 90% points. Its count includes its share of the bonds, so a formally empty shell has one too.", "Energies are from the valence-band top, and states are counted down to −12 eV, or −17 for S 3p. A shell may have gaps between its marks, so its centre is a mean and needn't be a level. Weight in a distant band can pull a mark far out, and the centre too.", "The shares of the highest filled and the lowest empty state are means over any states that are degenerate with them. Those within 0.3 eV can differ, since a flatter band nearby can outweigh that state.", "The rest of the states lies in shells that aren't named, such as most elements' outer s, or in no orbital, as between the atoms. Most metals' empty p shells aren't projected on, so their neighbours' counts and shares take in part of that weight.", "The empty d shell of Ra is projected on for the shares, and not for the counts.", "The d shell of Ra is wide enough to take in part of the neighbours' states, so its weight in the filled states can be too high.", "The values leave out spin–orbit coupling.", "The remaining notes are on the crystal's structure and ground state.", "Nearly all the compounds of Ra from which the hull is built are copies of like elements' compounds, so a missing competing phase is likelier than usual.", "r²SCAN can choose the wrong magnetic order, or give one to a crystal that really has none."], "caution": "The crystal's structure or ground state is in some doubt; see the notes after the results.", "structure": {"cell": {"a": 7.871, "c": 5.35}, "sites": [["Ra", "2a", 0, 0, 0], ["Fe", "4d", 0, 0.5, 0.25], ["S", "8h", 0.1944, 0.3861, 0]], "relaxed_in": "r²SCAN", "starting_structure": "a guess, made by putting other elements into another crystal's structure, with its cell estimated from like compounds, by learned potentials and a fit to DFT's volumes"}, "values": {"filled_shells": {"Fe 3d": {"electrons_per_atom": 6.3, "centre_eV": -3.51, "lower_mark_eV": -4.9, "upper_mark_eV": -1.0}, "S 3p": {"electrons_per_atom": 4.9, "centre_eV": -2.63, "lower_mark_eV": -4.7, "upper_mark_eV": -0.7}}, "shares_within_0.3_eV_of_the_valence_band_top_percent": {"S 3p": 77, "Fe 3d": 18, "Ra 6d": 2, "the rest": 2}, "shares_within_0.3_eV_of_the_conduction_band_bottom_percent": {"Fe 3d": 77, "S 3p": 16, "Ra 6d": 3, "the rest": 4}, "shares_of_the_highest_filled_state_percent": {"S 3p": 79, "Fe 3d": 17, "Ra 6d": 2, "the rest": 2}, "shares_of_the_lowest_empty_state_percent": {"Fe 3d": 83, "S 3p": 11, "Ra 6d": 3, "the rest": 3}}, "ground_state": {"method": "r²SCAN", "program": "our DFT code", "energy_above_hull_meV_per_atom": 0, "magnetic_order": "antiferromagnetic"}, "notes_on_the_results": {"notes": ["The remaining notes are on the crystal's structure and ground state.", "Without a U, the gap in r²SCAN of a compound with moments on an open d shell can be several times too narrow."]}, "run_times": {"this_property": ["Our DFT code, r²SCAN single point with density of states, 2 runs (7 atoms, 6×6×6 k-mesh, 13×13×13 k-mesh for the density of states, spin-polarised): 69 to 99 s each on 16 vCPUs (Intel Xeon).", "Of these, the runs added for the analysis of the shells (methods run: r²SCAN) used 18 vCPU-minutes.", "Of these, the runs added for the analysis of the band edges (methods run: r²SCAN) used 26 vCPU-minutes.", "A calculation may also rest on runs that weren't added for it."]}}